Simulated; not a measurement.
{"property": "local vibrational modes of a defect", "host": "α-quartz SiO₂", "formula": "SiO2", "defect": "an interstitial B", "symbol": "B_i", "charge": "-1", "space_group_of_the_host": "P3_221", "series": ["Local modes of an interstitial atom in α-quartz SiO₂", "Local modes of B_i in α-quartz SiO₂, by charge", "Local modes of B_i(-1) across hosts"], "method": "Every value is calculated by DFT, and not measured, in the plane-wave PAW program VASP 6.6.1, and is in the meta-GGA r²SCAN unless it's under another method's name. The cell has 72 sites, on the lattice of r²SCAN in our DFT code, with one mean-value k-point, a cutoff of 500 eV and the PAW files B_GW, O_GW_new and Si. Its charge has a uniform background, and its forces no correction for that. Each run began with a rough one in PBEsol, from neutral atoms, whose mismatch in charge can set off a BRMIX warning there. The form and spin that it starts from were the lowest at this charge in HSE06, in a search of many sites, shapes and spins in our DFT code, in which this charge is stable for some Fermi levels. That leaves out states whose carrier spreads into the host's bands. Such a search misses a lower form in about 4% of cases. r²SCAN relaxed that start, and moved the light atom (B#1) by ±0.02 Å along three axes. The other force constants began as the perfect supercell's in r²SCAN, with guessed springs for new bonds. Those that a local mode needs were then calculated, by further moves along it, until at least 95% of it lay along calculated moves. That analysis is by our own code. To compare methods, the screened hybrid HSE06 and the GGAs PBEsol and RPBE were each set to relax the defect in that cell, and to move it there along the highest of those modes, up to three (only the highest of a degenerate set), allowing for a small change in their shape. All keep that one lattice. Each method's own would change its values. There is no dispersion term, spin–orbit coupling, temperature or zero-point expansion of the lattice.", "lab_check": "For modes of heavier atoms, r²SCAN passed a check against 45 measured lines in semiconductors, with none in an oxide. It found no mode for one. Its harmonic values of the rest were 2.0% off on average and 9% at worst, and its changes between defects in one host were 8% off, with the right sign in 269 of the 270 that were over 3%. HSE06 was about 2% off, and PBEsol and RPBE 3 to 4% too low. Over both H and heavier atoms, 45 isotope shifts were 4.6% off. Most of the measured lines were read in abstracts, reviews and tables, and no mode in a gap of the host's bands was among them.", "known_error": "In 95 defects in oxides, nitrides and other crystals with wide gaps, a cell of about twice this size changed local modes by 0.5% on average and 2.6% at most, but for one that relaxed otherwise. A 2×2×2 k-mesh changed those of about 120 defects by 0.2% on average and 3% at most. Harder PAW files at 950 eV changed 115 defects' modes by 0.5% on average and 7% at most. Moving every atom changed three defects' by at most 0.2%. A mode near a band's edge can count as local in one cell and not in another, and one can be missed if it's weakly localised, above all in a gap, or if it lies mostly on a displaced neighbour. Under 1,000 cm⁻¹ HSE06's values, which come from its forces, are now and then rough. ", "definitions": "A local mode here lies outside the perfect crystal's phonon bands (over 1% above their top, or in a gap and 2.5% clear of them), and has at least 30% of its kinetic energy on the light atoms and their neighbours. The defect's other atoms may have modes of their own, which are given apart, and only where they were calculated and lie over 2% above the bands. The point group is that of the atoms within about 3 Å of the defect, to 0.05 Å. Modes that it makes degenerate are given as one, at their mean, since the cell's shape and its k-points can split them, and can lower the point group too. Wavenumbers are harmonic unless they're called anharmonic, and are for each element's commonest isotope. Whether a mode shows in infrared absorption or Raman scattering isn't calculated. A light atom's force constants and own wavenumbers are with every other atom held, along its three principal axes, and aren't lines of a spectrum. Its quartiles are those of the wavenumbers among which its kinetic energy along that axis is shared once all atoms move. Inside the host's bands these are rough, since they rest mostly on the perfect crystal's force constants, and are no sharp lines. A small v is a vacancy.", "structure_in_r²SCAN": {"shape": "One O lies between the sites, with 1 B at 1.31 Å and 1 Si at 1.77 Å. One B lies 0.34 Å from a 2-fold site of O, with 1 O at 1.31 Å and 2 Si at 1.96 to 1.97 Å. Those two atoms are 1.31 Å apart.", "point_group": "C1", "atoms_Å": {"B#1": "0.000 0.000 0.000", "O#2": "0.490 -0.751 -0.960", "Si#3": "0.519 1.846 -0.396", "Si#4": "-1.179 -0.580 1.469"}, "largest_force_left_eV/Å": 0.009}, "electrons_in_r²SCAN": {"net_spin_μB": 0, "least_gap_within_one_spin_at_the_k_point_eV": 3.11, "energies_of_other_net_spins_above_it_unrelaxed_eV": {"2 μB": 2.35}}, "top_of_the_host's_phonon_bands_in_r²SCAN": "1226 cm⁻¹, from the force constants of a perfect cell of 144 sites. Those lack the long-range field of the longest longitudinal optical waves, which may lie higher, or in a gap. Without that field a gap among the optical bands can also close, and a mode in it then isn't listed.", "local_modes": [{"r²SCAN_wavenumber_cm⁻¹": 1462, "degeneracy": 1, "lies": "19% above the host's phonon bands", "motion": "It mainly stretches O#2–B#1.", "shares_of_its_kinetic_energy": {"B#1": 0.54, "O#2": 0.42}, "moves_for_a_longest_of_1": {"B#1": "-0.38 0.55 0.74", "O#2": "0.24 -0.45 -0.53", "Si#4": "0.03 0.01 -0.05"}, "changes_of_bonds_with_those_moves": {"B#1–O#2": 1.73, "B#1–Si#3": -0.3, "B#1–Si#4": -0.68}, "direction_of_B#1's_move": "42° from the c axis", "isotopes_in_r²SCAN": [{"change": "¹⁰B in place of ¹¹B at B#1", "wavenumber_cm⁻¹": 1501, "shift_cm⁻¹": 38.9}, {"change": "¹⁸O in place of ¹⁶O at O#2", "wavenumber_cm⁻¹": 1428, "shift_cm⁻¹": -34.2}], "by_method_cm⁻¹": {"r²SCAN": 1462, "HSE06": 1497, "PBEsol": 1458, "RPBE": 1442}, "methods'_range_as_%_of_their_mean": 3.8}, {"r²SCAN_wavenumber_cm⁻¹": 928, "degeneracy": 1, "lies": "in the gap between the host's phonon bands, from 861 to 1062 cm⁻¹", "motion": "B#1 moves to and fro between Si#3 and Si#4, lengthening one distance as it shortens the other: an asymmetric stretch.", "shares_of_its_kinetic_energy": {"B#1": 0.69, "Si#3": 0.13, "Si#4": 0.08}, "moves_for_a_longest_of_1": {"B#1": "-0.45 -0.78 0.43", "O#2": "0.02 0.09 0.02", "Si#3": "0.11 0.21 -0.14", "Si#4": "0.11 0.12 -0.13"}, "changes_of_bonds_with_those_moves": {"B#1–Si#3": 1.2, "B#1–Si#4": -1.02}, "direction_of_B#1's_move": "64° from the c axis", "isotopes_in_r²SCAN": [{"change": "¹⁰B in place of ¹¹B at B#1", "wavenumber_cm⁻¹": 959, "shift_cm⁻¹": 31.0}], "by_method_cm⁻¹": {"r²SCAN": 928, "HSE06": 938, "PBEsol": 910, "RPBE": 925}, "methods'_range_as_%_of_their_mean": 3.0}], "light_atoms_in_r²SCAN": [{"atom": "B#1", "neighbours_Å": {"O#2": 1.314, "Si#3": 1.958, "Si#4": 1.971}, "principal_axes": [{"axis": "0.40 -0.52 -0.76", "force_constant_eV/Å²": 52.9, "own_wavenumber_cm⁻¹": 1143, "quartiles_cm⁻¹": [560, 1460, 1460]}, {"axis": "-0.41 -0.84 0.36", "force_constant_eV/Å²": 28.3, "own_wavenumber_cm⁻¹": 836, "quartiles_cm⁻¹": [710, 930, 930]}, {"axis": "0.82 -0.16 0.55", "force_constant_eV/Å²": 9.22, "own_wavenumber_cm⁻¹": 477, "quartiles_cm⁻¹": [490, 510, 510]}]}], "bonds_by_method_Å": {"B#1–O#2": {"r²SCAN": 1.314, "HSE06": 1.308, "PBEsol": 1.315, "RPBE": 1.319}}, "host_crystal": {"primitive_cell_Å": ["4.9192 0.0000 0.0000", "-2.4596 4.2602 0.0000", "0.0000 0.0000 5.4160"], "supercell_matrices": {"72 sites": [[-1, -2, -1], [1, 2, -1], [2, 0, -1]]}}, "run_times": ["r²SCAN relaxation, force constants and local modes, in VASP, in the small cell (73 atoms): 2,244 s on 16 vCPUs (AMD EPYC).", "HSE06 relaxation and displacements, in VASP, in the small cell (73 atoms): 4,692 s on 16 vCPUs (AMD EPYC).", "PBEsol relaxation and displacements, in VASP, in the small cell (73 atoms): 531 s on 16 vCPUs (AMD EPYC).", "RPBE relaxation and displacements, in VASP, in the small cell (73 atoms): 846 s on 16 vCPUs (AMD EPYC).", "r²SCAN single point at another spin, in VASP, in the small cell (73 atoms): 102 s on 16 vCPUs (AMD EPYC)."]}